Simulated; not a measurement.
{"material": "Fm-3m Mg₂Ge(110) on Cc Cu₂GeS₃(010)", "family": "junctions of semiconductors and insulators", "design": {"substrate": "Cu2GeS3", "film": "Mg2Ge", "fit": 1}, "method": "One abrupt interface between two stoichiometric slabs in vacuum, at 0 K, with the film strained to the substrate. Indices are on the axes of each space group's standard setting. Each crystal was relaxed beforehand in r²SCAN+rVV10 in VASP. The learned potential PET-MAD ranked its faces and endings, and with D3 chose the arrangement, and but for magnetic metals and some other magnets set the film's thinning and inner displacements and each slab's far face, which DFT holds as they are. r²SCAN+rVV10 in our DFT code (PAW, 480 eV, dipole correction) relaxed up to 6 Å on each side of the interface, and the same atoms of each slab alone, for up to three pairs of endings. The values are those of the pair with the highest work of separation less the cost of its two cuts, which is the potential's less what the bare slabs gain in DFT. Band edges are those of the unstrained bulk crystals in HSE06, plus any spin–orbit shift from r²SCAN in VASP, lined up by the atoms' potentials in each slab's middle, and followed to the interface along any field there.", "check_against_measurements": {"summary": "The valence offsets were compared with published measurements on 103 pairs, whatever face was measured, and the conduction offsets on 40, many of them derived from measured gaps. They were 0.91 and 0.93 eV off (root mean square). Half of the valence offsets were within 0.38 eV, but 19 missed by over 1 eV, and the worst by 3.9 eV. Sorted afterwards, those with a face that is said to be made neutral by a partly filled plane, or with a warning of a field, did no better than predicting no change, and those with a gap of over 6 eV were about 1.2 eV off. The work and the dipole are unchecked. About a fifth of the library was added after this comparison: most of its magnets, ordered alloys and semimetals, every crystal of over 24 atoms, and those with Pr, Nd or a noble gas.", "properties": {"valence offset": {"bar": "missed, with a mean error in a change of 0.92 eV, against a bar of 0.35 and 1.76 for predicting no change", "least_change_taken_as_resolved": "0.95 eV"}, "conduction offset": {"bar": "missed, with a mean error in a change of 0.70 eV, against a bar of 0.35 and 1.42 for predicting no change", "least_change_taken_as_resolved": "0.95 eV"}}}, "known_limit": "Our DFT code often warns that a k-mesh, which is shifted off Γ, lacks the crystal's symmetry. For 107 bulk crystals with that warning, the HSE06 gaps were within 0.1 eV of VASP's. Its effect on the slabs is untested.", "warnings": ["Nothing tests how far the two crystals would react in time, or whether this interface could be grown. Other faces, endings or oxygen contents can give very different values."], "substrate": {"formula": "Cu2GeS3", "space_group": "Cc", "lattice_lengths_A": [6.401, 11.17, 6.419], "face": "(010)", "cells_in_the_ending": 1, "outer_planes_before_relaxing": "CuGeS₂, Cu₂S₂ at 1.9 Å", "on_the_relaxed_bare_face": "each element's outermost atom lies at a depth of 0.0 Å for S, 0.7 Å for Ge and 0.8 Å for Cu", "hse06_gap_eV": 1.23, "r2scan_rvv10_gap_without_spin_orbit_coupling_eV": 0.46, "spin_orbit_coupling_included": true, "bare_ionisation_energy_eV": 5.76, "bare_electron_affinity_eV": 4.53}, "film": {"formula": "Mg2Ge", "space_group": "Fm-3m", "lattice_lengths_A": [6.343, 6.343, 6.343], "face": "(110)", "cells_in_the_ending": 1, "outer_planes_before_relaxing": "Mg₂Ge, Mg₂Ge at 2.2 Å", "on_the_relaxed_bare_face": "each element's outermost atom lies at a depth of 0.0 Å for Ge and 0.1 Å for Mg", "note": "The lattice lengths are the unstrained crystal's, and the bare levels the strained film's.", "hse06_gap_eV": 0.42, "r2scan_rvv10_gap_without_spin_orbit_coupling_eV": 0.39, "spin_orbit_coupling_included": true, "bare_ionisation_energy_eV": 3.97, "bare_electron_affinity_eV": 3.55}, "fit": "3 cells of Mg₂Ge(110) on 2 of Cu₂GeS₃(010), with [1-1-2] along [101], in 77.7 Å² and 186 atoms; the film is strained by −4.2% and −5.0% in the plane and +2.3% along its normal", "values": {"valence_offset_eV": 0.7, "conduction_offset_eV": -0.11, "work_of_separation_J_per_m2": 1.22, "shortest_distance_across_A": 2.39, "interface_dipole_eV": -1.09, "alignment": "between types I and II, as the two conduction edges are nearly level"}, "standard_errors": {}, "definitions": {"valence_offset_eV": "The film's valence edge less the substrate's.", "conduction_offset_eV": "The film's conduction edge less the substrate's.", "work_of_separation_J_per_m2": "The energy to part the interface into two relaxed slabs, with the film still strained.", "shortest_distance_across_A": "The shortest distance between an atom of the substrate and one of the film.", "interface_dipole_eV": "How far joining raises the film's levels against the substrate's, from where a common vacuum level puts them."}, "search": ["the learned potential PET-MAD, with D3's dispersion, relaxed 32 placings, and has a work of separation of 1.34 J/m² for this one", "Cu₂GeS₃ ends, before relaxing and in one cell of its face, in CuGeS₂, Cu₂S₂ at 1.9 Å", "Mg₂Ge ends, before relaxing and in one cell of its face, in Mg₂Ge, Mg₂Ge at 2.2 Å"], "other_endings": [], "bonding": "shortest distance across 2.39 Å (Ge–S, the film's atom first); contacts within 1.17 times their covalent radii and 0.7 Å of both atoms' shortest: Ge–S 2.6 per nm² at 2.39–2.48 Å, Ge–Cu 2.6 per nm² at 2.44–2.54 Å, Mg–S 7.7 per nm² at 2.47–2.77 Å, Mg–Cu 5.2 per nm² at 2.68–3.14 Å, Mg–Ge 3.9 per nm² at 2.76–2.96 Å", "structure": {"cell_A": [[-4.305, 6.067, 0.0], [-8.496, -6.067, 0.0], [0.0, 0.0, 57.6]], "symbols": "S S Cu Ge S Cu Cu S Ge Cu S S S S Cu Ge S Cu Cu S Ge Cu S S S S Cu Ge S Cu Cu S Ge Cu S S S S Cu Ge S Cu Cu S Ge Cu S S S S Cu Ge S Cu Cu S Ge Cu S S S S Cu Ge S Cu Cu S Ge Cu S S S S Cu Ge S Cu Cu S Ge Cu S S S S Cu Ge S Cu Cu S Ge Cu S S Mg Mg Ge Mg Mg Ge Mg Mg Ge Mg Mg Ge Mg Mg Ge Mg Mg Ge Mg Mg Ge Mg Mg Ge Mg Mg Ge Mg Mg Ge Mg Mg Ge Mg Mg Ge Mg Mg Ge Mg Mg Ge Mg Mg Ge Mg Mg Ge Mg Mg Ge Mg Mg Ge Mg Mg Ge Mg Mg Ge Mg Mg Ge Mg Mg Ge Mg Mg Ge Mg Mg Ge Mg Mg Ge Mg Mg Ge Mg Mg Ge Mg Mg Ge Mg Mg Ge Mg Mg Ge", "substrate_atoms": 96, "positions_from_the_learned_potential_A": [[-10.55, -0.78, 7.08], [-8.42, -3.73, 7.17], [-12.37, 0.24, 7.86], [-10.28, -2.81, 7.76], [-3.15, 2.24, 9.12], [-9.63, -0.06, 9.07], [-5.32, 2.99, 9.15], [-7.44, -0.78, 9.22], [-4.22, 5.94, 11.0], [-10.64, -3.03, 11.03], [-10.6, -0.74, 11.03], [-8.49, -3.85, 11.04], [-7.45, -0.81, 12.89], [-3.15, 2.28, 12.91], [-9.6, -0.0, 12.92], [-5.26, 2.92, 12.95], [-8.47, -3.8, 14.73], [-12.77, -0.0, 14.74], [-10.62, -3.04, 14.79], [-10.63, -0.77, 14.8], [-9.51, -0.12, 16.58], [-5.35, 3.03, 16.61], [-7.4, -0.76, 16.62], [-3.2, 2.22, 16.64], [-10.65, -0.81, 18.48], [-8.45, -3.79, 18.5], [-4.3, 6.07, 18.51], [-10.56, -3.15, 18.53], [-3.18, 2.26, 20.32], [-9.57, -0.0, 20.33], [-5.32, 3.03, 20.37], [-7.43, -0.77, 20.38], [-12.71, -0.12, 22.17], [-2.15, 3.03, 22.19], [-10.6, -0.76, 22.2], [-8.5, -3.84, 22.22], [-7.49, -0.82, 24.05], [-3.15, 2.28, 24.08], [-9.63, -0.01, 24.09], [-5.26, 2.94, 24.11], [-8.49, -3.8, 25.95], [-12.77, -0.02, 26.02], [-10.58, -2.96, 25.87], [-10.6, -0.72, 26.0], [-9.58, -0.25, 27.93], [-5.15, 3.19, 27.59], [-7.27, -0.62, 27.83], [-3.13, 2.18, 27.72], [-4.15, -0.78, 7.08], [-6.32, 2.34, 7.17], [-5.97, 0.24, 7.86], [-8.18, 3.26, 7.76], [-9.55, 2.24, 9.12], [-3.23, -0.06, 9.07], [-7.41, -3.08, 9.15], [-5.34, 5.29, 9.22], [-6.32, -0.13, 11.0], [-4.24, -3.03, 11.03], [-4.2, -0.74, 11.03], [-6.39, 2.22, 11.04], [-5.35, 5.26, 12.89], [-9.55, 2.28, 12.91], [-3.2, -0.0, 12.92], [-7.36, -3.15, 12.95], [-6.38, 2.26, 14.73], [-6.37, -0.0, 14.74], [-8.52, 3.03, 14.79], [-4.22, -0.77, 14.8], [-3.11, -0.12, 16.58], [-7.45, -3.03, 16.61], [-5.3, 5.31, 16.62], [-9.6, 2.22, 16.64], [-4.25, -0.81, 18.48], [-6.35, 2.28, 18.5], [-6.4, -0.0, 18.51], [-8.46, 2.92, 18.53], [-9.58, 2.26, 20.32], [-3.17, -0.0, 20.33], [-7.42, -3.04, 20.37], [-5.33, 5.3, 20.38], [-6.31, -0.12, 22.17], [-8.55, 3.03, 22.19], [-4.2, -0.76, 22.2], [-6.4, 2.22, 22.22], [-5.32, 5.27, 24.1], [-9.57, 2.25, 24.05], [-3.12, 0.03, 24.02], [-7.37, -3.15, 24.13], [-6.38, 2.28, 25.92], [-6.34, 0.01, 25.82], [-8.53, 2.99, 25.9], [-4.26, -0.83, 25.76], [-3.75, -0.25, 27.83], [-7.45, -3.16, 27.85], [-1.33, -0.63, 27.8], [-9.51, 2.16, 27.78], [-8.46, 1.03, 50.43], [-8.46, -1.88, 50.43], [-10.59, -0.43, 50.52], [-10.58, -1.9, 48.21], [-10.6, 1.04, 48.21], [-8.44, -3.46, 48.22], [-8.47, 1.11, 45.89], [-8.45, -1.97, 45.89], [-10.59, -0.43, 45.89], [-10.58, -1.92, 43.59], [-10.61, 1.06, 43.59], [-8.44, -3.46, 43.59], [-8.47, 1.11, 41.3], [-8.45, -1.97, 41.3], [-10.59, -0.43, 41.3], [-10.58, -1.92, 39.01], [-10.61, 1.06, 39.01], [-8.44, -3.46, 39.01], [-8.47, 1.11, 36.71], [-8.45, -1.97, 36.71], [-10.59, -0.43, 36.71], [-10.58, -1.93, 34.45], [-10.61, 1.07, 34.44], [-8.45, -3.46, 34.48], [-8.47, 1.11, 32.12], [-8.43, -1.94, 32.22], [-10.59, -0.42, 32.21], [-10.53, -1.9, 29.92], [-10.71, 1.14, 30.01], [-8.43, -3.39, 30.06], [-8.42, -5.04, 50.43], [-4.23, 4.18, 50.43], [-2.05, -0.43, 50.52], [-6.35, 4.17, 48.21], [-2.07, 1.04, 48.21], [-4.21, 2.6, 48.22], [-8.43, -4.96, 45.89], [-4.22, 4.1, 45.89], [-2.06, -0.43, 45.89], [-6.35, 4.14, 43.59], [-2.07, 1.06, 43.59], [-4.21, 2.6, 43.59], [-8.43, -4.96, 41.3], [-4.22, 4.1, 41.3], [-2.06, -0.43, 41.3], [-6.35, 4.14, 39.01], [-2.07, 1.06, 39.01], [-4.21, 2.6, 39.01], [-8.43, -4.96, 36.71], [-4.22, 4.1, 36.71], [-2.06, -0.43, 36.71], [-6.34, 4.13, 34.41], [-2.07, 1.04, 34.41], [-4.2, 2.58, 34.39], [-8.45, -4.93, 32.19], [-4.18, 4.13, 32.16], [-2.05, -0.49, 32.07], [-6.36, 4.16, 29.79], [-1.8, 1.07, 29.64], [-4.21, 2.6, 29.87], [-4.19, 1.03, 50.43], [-4.19, -1.88, 50.43], [-6.32, -0.43, 50.52], [-6.31, -1.9, 48.21], [-6.34, 1.04, 48.21], [-8.48, 2.6, 48.22], [-4.2, 1.11, 45.89], [-4.19, -1.97, 45.89], [-6.33, -0.43, 45.89], [-6.31, -1.92, 43.59], [-6.34, 1.06, 43.59], [-8.48, 2.6, 43.59], [-4.2, 1.11, 41.3], [-4.19, -1.97, 41.3], [-6.33, -0.43, 41.3], [-6.31, -1.92, 39.01], [-6.34, 1.06, 39.01], [-8.48, 2.6, 39.01], [-4.2, 1.11, 36.71], [-4.19, -1.97, 36.71], [-6.33, -0.43, 36.71], [-6.32, -1.91, 34.43], [-6.33, 1.07, 34.4], [-8.48, 2.61, 34.42], [-4.14, 1.08, 32.04], [-4.24, -1.92, 32.19], [-6.32, -0.35, 32.1], [-6.35, -1.86, 29.9], [-6.38, 1.08, 29.54], [-8.47, 2.65, 29.87]], "relaxed_positions_A": [[-10.55, -0.78, 7.08], [-8.42, -3.73, 7.17], [-12.37, 0.24, 7.86], [-10.28, -2.81, 7.76], [-3.15, 2.24, 9.12], [-9.63, -0.06, 9.07], [-5.32, 2.99, 9.15], [-7.44, -0.78, 9.22], [-4.22, 5.94, 11.0], [-10.64, -3.03, 11.03], [-10.6, -0.74, 11.03], [-8.49, -3.85, 11.04], [-7.45, -0.81, 12.89], [-3.15, 2.28, 12.91], [-9.6, -0.0, 12.92], [-5.26, 2.92, 12.95], [-8.47, -3.8, 14.73], [-12.77, -0.0, 14.74], [-10.62, -3.04, 14.79], [-10.63, -0.77, 14.8], [-9.51, -0.12, 16.58], [-5.35, 3.03, 16.61], [-7.4, -0.76, 16.62], [-3.2, 2.22, 16.64], [-10.65, -0.81, 18.48], [-8.45, -3.79, 18.5], [-4.3, 6.07, 18.51], [-10.56, -3.15, 18.53], [-3.18, 2.26, 20.32], [-9.57, -0.0, 20.33], [-5.32, 3.03, 20.37], [-7.43, -0.77, 20.38], [-12.71, -0.12, 22.17], [-2.15, 3.03, 22.19], [-10.6, -0.76, 22.2], [-8.5, -3.84, 22.22], [-7.49, -0.81, 24.05], [-3.14, 2.28, 24.07], [-9.61, -0.02, 24.1], [-5.26, 2.93, 24.12], [-8.49, -3.78, 25.96], [-12.79, -0.0, 26.02], [-10.59, -2.94, 25.87], [-10.61, -0.7, 25.99], [-9.59, -0.21, 27.92], [-5.13, 3.16, 27.59], [-7.28, -0.61, 27.84], [-3.09, 2.19, 27.72], [-4.15, -0.78, 7.08], [-6.32, 2.34, 7.17], [-5.97, 0.24, 7.86], [-8.18, 3.26, 7.76], [-9.55, 2.24, 9.12], [-3.23, -0.06, 9.07], [-7.41, -3.08, 9.15], [-5.34, 5.29, 9.22], [-6.32, -0.13, 11.0], [-4.24, -3.03, 11.03], [-4.2, -0.74, 11.03], [-6.39, 2.22, 11.04], [-5.35, 5.26, 12.89], [-9.55, 2.28, 12.91], [-3.2, -0.0, 12.92], [-7.36, -3.15, 12.95], [-6.38, 2.26, 14.73], [-6.37, -0.0, 14.74], [-8.52, 3.03, 14.79], [-4.22, -0.77, 14.8], [-3.11, -0.12, 16.58], [-7.45, -3.03, 16.61], [-5.3, 5.31, 16.62], [-9.6, 2.22, 16.64], [-4.25, -0.81, 18.48], [-6.35, 2.28, 18.5], [-6.4, -0.0, 18.51], [-8.46, 2.92, 18.53], [-9.58, 2.26, 20.32], [-3.17, -0.0, 20.33], [-7.42, -3.04, 20.37], [-5.33, 5.3, 20.38], [-6.31, -0.12, 22.17], [-8.55, 3.03, 22.19], [-4.2, -0.76, 22.2], [-6.4, 2.22, 22.22], [-5.32, 5.28, 24.1], [-9.57, 2.24, 24.05], [-3.11, 0.03, 24.03], [-7.36, -3.16, 24.14], [-6.38, 2.28, 25.92], [-6.36, 0.0, 25.84], [-8.54, 2.99, 25.91], [-4.27, -0.83, 25.75], [-3.76, -0.2, 27.8], [-7.43, -3.16, 27.84], [-1.34, -0.64, 27.81], [-9.52, 2.18, 27.78], [-8.46, 1.02, 50.46], [-8.45, -1.89, 50.46], [-10.59, -0.44, 50.55], [-10.58, -1.91, 48.23], [-10.6, 1.03, 48.23], [-8.44, -3.47, 48.25], [-8.46, 1.1, 45.91], [-8.45, -1.98, 45.91], [-10.59, -0.44, 45.91], [-10.58, -1.93, 43.62], [-10.6, 1.06, 43.62], [-8.44, -3.47, 43.62], [-8.46, 1.1, 41.33], [-8.45, -1.98, 41.33], [-10.59, -0.44, 41.33], [-10.58, -1.93, 39.04], [-10.6, 1.06, 39.04], [-8.44, -3.47, 39.04], [-8.46, 1.1, 36.74], [-8.45, -1.98, 36.74], [-10.59, -0.44, 36.74], [-10.58, -1.93, 34.48], [-10.61, 1.07, 34.47], [-8.45, -3.47, 34.5], [-8.47, 1.09, 32.14], [-8.43, -1.95, 32.24], [-10.59, -0.42, 32.24], [-10.54, -1.89, 29.93], [-10.71, 1.14, 30.06], [-8.44, -3.39, 30.05], [-8.42, -5.05, 50.46], [-4.22, 4.18, 50.46], [-2.05, -0.44, 50.55], [-6.35, 4.16, 48.23], [-2.06, 1.03, 48.23], [-4.21, 2.59, 48.25], [-8.42, -4.97, 45.91], [-4.22, 4.09, 45.91], [-2.06, -0.44, 45.91], [-6.35, 4.13, 43.62], [-2.07, 1.06, 43.62], [-4.21, 2.6, 43.62], [-8.42, -4.97, 41.33], [-4.22, 4.09, 41.33], [-2.06, -0.44, 41.33], [-6.35, 4.13, 39.04], [-2.07, 1.06, 39.04], [-4.21, 2.6, 39.04], [-8.42, -4.97, 36.74], [-4.22, 4.09, 36.74], [-2.06, -0.44, 36.74], [-6.34, 4.12, 34.43], [-2.07, 1.03, 34.45], [-4.19, 2.58, 34.41], [-8.46, -4.94, 32.21], [-4.18, 4.13, 32.18], [-2.04, -0.51, 32.1], [-6.35, 4.15, 29.8], [-1.82, 1.06, 29.65], [-4.21, 2.6, 29.89], [-4.19, 1.02, 50.46], [-4.19, -1.89, 50.46], [-6.32, -0.44, 50.55], [-6.31, -1.91, 48.23], [-6.33, 1.03, 48.23], [-8.47, 2.59, 48.25], [-4.19, 1.1, 45.91], [-4.18, -1.98, 45.91], [-6.32, -0.44, 45.91], [-6.31, -1.93, 43.62], [-6.34, 1.06, 43.62], [-8.47, 2.6, 43.62], [-4.19, 1.1, 41.33], [-4.18, -1.98, 41.33], [-6.32, -0.44, 41.33], [-6.31, -1.93, 39.04], [-6.34, 1.06, 39.04], [-8.47, 2.6, 39.04], [-4.19, 1.1, 36.74], [-4.18, -1.98, 36.74], [-6.32, -0.44, 36.74], [-6.32, -1.92, 34.45], [-6.32, 1.07, 34.42], [-8.48, 2.6, 34.43], [-4.13, 1.06, 32.06], [-4.25, -1.93, 32.2], [-6.32, -0.35, 32.12], [-6.34, -1.87, 29.91], [-6.37, 1.07, 29.56], [-8.46, 2.64, 29.88]], "largest_force_eV_per_A": 0.029}, "run_times": ["structure search with the learned potential PET-MAD and D3 (186 atoms): 393 s on 16 vCPUs (AMD EPYC).", "r²SCAN+rVV10 potentials and edges of a bulk crystal in our DFT code, 2 runs (3 to 12 atoms): 4 to 20 s each on 16 vCPUs (AMD EPYC).", "HSE06 band edges of a bulk crystal in our DFT code, 2 runs (3 to 12 atoms): 9 to 51 s each on 16 vCPUs (AMD EPYC).", "r²SCAN+rVV10 relaxation of a slab in our DFT code, 3 runs (90 to 186 atoms): 60 to 307 s each on 16 vCPUs (AMD EPYC, Intel Xeon).", "r²SCAN+rVV10 single point of a slab in our DFT code, 3 runs (90 to 186 atoms): 83 to 527 s each on 16 vCPUs (AMD EPYC, Intel Xeon)."]}